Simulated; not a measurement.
{"formula": "Sc10Ge3Si3", "space_group": "P-62m", "property": "plasma frequency and Fermi velocity", "method": {"name": "r²SCAN", "program": "The DFT code and BoltzTraP2 26.3.1", "known_error": "In our tests on 28 metals, its plasma frequencies missed the measured ones by 13% in the median and were mostly too high, most of all in the magnets Fe and FeSn, at 1.7 and 2.6 times the measured."}, "notes": ["BoltzTraP2 interpolated the bands from 171 irreducible k-points. The sums over the Fermi surface are at 300 K, without spin–orbit coupling. The plasma frequency is Drude's, unscreened. All electrons are taken to have one mean free path λ, which isn't calculated. Correlations that make electrons heavier are left out."], "structure": {"cell": {"a": 7.91, "c": 5.869}, "sites": [["Sc", "3f", 0.2415, 0, 0], ["Sc", "3g", 0.7585, 0, 0.5], ["Sc", "4h", "1/3", "2/3", 0.2529], ["Ge", "3f", 0.606, 0, 0], ["Si", "3g", 0.3934, 0, 0.5]], "relaxed_in": "r²SCAN", "starting_structure": "a guess, made by putting other elements into another crystal's structure, and relaxing or resizing it with learned potentials"}, "values": {"plasma_frequency_eV": 1.67, "rms_fermi_velocity_1e5_m_per_s": 1.93, "resistivity_times_mean_free_path_1e-16_ohm_m2": 36.6, "lowest_plasma_frequency_eV": 1.54, "highest_plasma_frequency_eV": 1.72, "resistivity_times_mean_free_path_along_best_axis_1e-16_ohm_m2": 36.4, "resistivity_times_mean_free_path_along_worst_axis_1e-16_ohm_m2": 37.1}, "ground_state": {"method": "r²SCAN", "program": "dft", "energy_above_hull_meV_per_atom": 0, "magnetic_order": "none"}, "notes_on_the_results": {"notes": ["The plasma frequency is 1.72 eV in the ab plane and 1.54 along c, with a root mean square of 1.67. On their own k-mesh, these sums have 0.56 states per eV and atom at the Fermi level.", "The resistivity times λ is 36.4 × 10⁻¹⁶ Ω m² in the ab plane and 37.1 along c, with a harmonic mean of 36.6."]}, "run_times": {"this_property": ["r²SCAN single point with band energies, 5 runs (16 atoms, 175 k-points): from 12 s (bands at 35 k-points) to 41 s (bands at 320 k-points) on 16 vCPUs (AMD EPYC), summing to 2.4 min.", "BoltzTraP2, band interpolation and Boltzmann transport, 3 runs (16 atoms, 7 bands): from 3 s (35 irreducible k-points) to 4 s (171 irreducible k-points) on 4 vCPUs (AMD EPYC), summing to 10 s.", "Together these used 39 vCPU-minutes."]}}